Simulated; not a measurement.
{"what": "One Ne atom of 25 eV hits a rearranged form of amorphous Si₃N₄ with F and NH, along the normal, as an ion from a plasma would", "aimed_at": "point 1 of an evenly scattered sequence", "series": "Other records change one of the energy, the projectile, the angle, the aim and the surface.", "method": "Born–Oppenheimer dynamics on r²SCAN forces from plane-wave PAW DFT in VASP, at a cutoff of 400 eV, with the PAW files Si_GW, N_GW_new, H_GW, F_GW_new and Ne_GW, the Γ point, Gaussian smearing of 0.08 eV and no dipole correction. Our script moved the atoms by velocity Verlet, with a varying time step. The slab was relaxed in r²SCAN, to forces of 0.02 eV/Å, and starts at rest, with no thermal or zero-point motion. The Ne arrives as a neutral atom with 25 eV far from the surface, and stands for an ion that has been neutralised on its way in. The atoms at the slab's back are on weak springs, with friction and a mass of at least 16 daltons, so that they take up the shock as a deep solid would. Atoms over 6.1 Å to the side of the first contact have a weaker friction, which takes up what would have spread sideways, unless the projectile has touched them or they're off their sites. Spin-polarised states are tried as atoms come loose. They're also tried every 70 steps while a bond is broken. If a trial's state is lower, and the atom or group that gains the moment is loose, that gets the difference back as motion, having been pulled back by too high a state. Otherwise the difference is lost. Whatever comes clear of the slab is taken out of the cell, and its energy is corrected for the rest of its way by calculating it and the slab apart. The run ends 60 fs after the last atom had 1 eV or was on its way out, or at a limit of time or steps. It goes on for up to 510 fs after the hardest collision while a halogen, or a projectile heavier than He, is driven in and most of the energy is potential, since it may then rebound. If a bond has changed, an atom other than H is over 2 Å from its place, or the slab has gained or lost an atom, it's then relaxed with its back held, which is a sudden quench.", "surface": "The slab was cut from a glass that learned NEP potentials quenched from the melt, and that r²SCAN+rVV10 relaxed to zero stress. Its lower part is held, and the cut bonds there are capped with H. The learned PET-MAD-S 1.6 annealed both the glass and the slab's top, and r²SCAN+rVV10 then chose among several forms. This is one patch of 1.2 nm² of one glass, whose sites differ from each other and from other patches'. Its top has tetrahedra that share an edge, which may be unusually reactive. All that, and any count in its name, describes the surface as it was first made. A further search with nothing added, on learned potentials and then in DFT, found a rearranged form, which is the start here. Its energy against the first, in eV a cell, is -0.44 in r²SCAN+rVV10, -0.82 in RPBE and -0.46 in rev-vdW-DF2. Back bonds broken: 2 Si–N. New ones: 2 Si–N. Pairs of tetrahedra that share an edge, which may be unusually reactive: 6, against 5 at first. A real surface needn't have this form. For this impact it was repeated sideways, to 2 times the area. The cell is Si₆₂N₈₂F₁₀H₃₆, over 233 Å², and 8.8 Å thick. Here only 54 atoms count as its back, and the rest are free.", "known_errors": "This is one trajectory, and no yield or mean. The first collision changes smoothly with the aim and the energy, but what leaves and what damage stays can change wholly with a shift of a few tenths of an Å, as a real surface's vibrations would bring. The surface is undamaged, where one under a plasma is soon disordered. The electrons stay in their ground state, so an ion's neutralisation energy and any heating of the electrons are left out. Along the part of its path that lies no more than 1 Å outside the slab, Lindhard and Scharff's formula puts the projectile's loss to them at 1.9 eV (7% of its energy), which is only a rough guide for so slow an atom, and ignores the slab's gap, which should lessen it. The usual cells' sizes and frictions were tested with the learned potential NEP89 and a ZBL repulsion, on 780 impacts of Ar at 25 to 75 eV on 13 surfaces, against cells of about 800 to 1,500 atoms, which for the amorphous ones were wider but no deeper. The projectile's fate was the same in 97%, and the energy that it kept differed by a mean 0.4% of the impact's. Where either cell lost an atom off its top, both lost as many in about 70%. The counts of broken bonds differed by 28% of their mean. This sort of impact hasn't been checked against measurements.", "depths": "Depths count down from the host's top, which is the highest atom of its own elements in the slab at rest, outside any loose molecule, and are negative above that. Bonds are judged by distance.", "first_atoms_near_the_line_of_flight_in_r²SCAN": [{"atom": "H", "depth_Å": -0.65, "off_the_line_by_Å": 1.77, "bonded_to": "1 N", "its_shortest_bond_Å": 1.01, "Bader_charge_e": 0.51}, {"atom": "N", "depth_Å": 0.0, "off_the_line_by_Å": 1.3, "bonded_to": "2 Si and 1 H", "its_shortest_bond_Å": 1.01, "Bader_charge_e": -2.01}, {"atom": "Si", "depth_Å": 1.37, "off_the_line_by_Å": 0.42, "bonded_to": "4 N", "its_shortest_bond_Å": 1.68, "Bader_charge_e": 3.08}, {"atom": "N", "depth_Å": 0.98, "off_the_line_by_Å": 1.44, "bonded_to": "2 Si and 1 H", "its_shortest_bond_Å": 1.02, "Bader_charge_e": -2.07}], "outcome_in_r²SCAN": "The Ne is reflected, and keeps 5.65 eV (22.6% of its energy). Nothing else leaves within 201 fs. No bond is left broken or new.", "the_trajectory_in_r²SCAN": {"fs": 201, "steps": 192, "the_projectile's_greatest_depth_Å": 0.43, "its_closest_approaches_Å": {"F": 1.9, "H": 1.64, "N": 1.53, "Si": 1.47}, "what_came_clear": [{"what": "Ne", "through": "the top", "clear_after_fs": 111, "kinetic_energy_far_away_eV": 5.65, "degrees_from_the_normal": 44, "turned_by_degrees": 136, "cost_of_the_rest_of_its_way_when_taken_out_eV": 0.01}], "greatest_kinetic_energy_of_one_of_the_slab's_atoms_eV": {"Si": {"in_the_trajectory": 2.26, "from_a_head-on_collision_of_two_free_atoms": 24.33}, "N": {"in_the_trajectory": 3.8, "from_a_head-on_collision_of_two_free_atoms": 24.18}, "F": {"in_the_trajectory": 0.47, "from_a_head-on_collision_of_two_free_atoms": 24.98}, "H": {"in_the_trajectory": 0.91, "from_a_head-on_collision_of_two_free_atoms": 4.53}}, "where_the_energy_is_at_the_end_eV": {"the_motion_of_all_that_left": 5.65, "the_motion_of_all_that_stayed": 8.54, "potential_energy": 6.73, "taken_up_by_friction": 4.19, "lost_by_the_total's_error": -0.11}, "some_steps": {"columns": ["fs", "the projectile's depth, Å", "its kinetic energy, eV", "its nearest atom, Å", "the slab's kinetic energy, eV", "the potential energy, eV"], "rows": [[0.8, -2.82, 25.0, "H 2.80", 0.0, 0.01], [5.0, -2.17, 24.88, "H 2.33", 0.0, 0.11], [9.3, -1.52, 24.01, "H 1.98", 0.02, 0.95], [13.7, -0.88, 20.34, "N 1.65", 0.43, 4.15], [18.6, -0.25, 14.8, "N 1.73", 2.43, 7.64], [23.5, 0.2, 6.47, "Si 1.47", 5.58, 12.88], [26.5, 0.34, 3.68, "Si 1.50", 8.54, 12.62], [36.4, 0.42, 5.45, "Si 2.09", 8.32, 11.11], [53.6, 0.19, 6.08, "H 1.68", 6.3, 12.51], [70.6, -0.23, 5.83, "H 1.98", 8.51, 10.38], [88.8, -0.95, 5.39, "F 2.10", 9.92, 9.02], [106.4, -1.87, 5.66, "F 2.97", 8.65, 9.77], [146.7, null, null, null, 8.99, 8.4], [186.9, null, null, null, 7.96, 8.0]]}}, "the_hardest_collision": {"about": "The step with the greatest force on the projectile, before anything had left. Its potential energy counts from the slab at rest and the projectile far away, and is a single point in each method on r²SCAN's structures.", "fs": 23.5, "depth_Å": 0.2, "nearest_atom": "Si", "distance_Å": 1.47, "r²SCAN_force_eV_per_Å": 29.0, "the_projectile's_kinetic_energy_eV": 6.47, "potential_energy_eV": {"r²SCAN": 12.88, "r²SCAN+rVV10": 12.78, "PBEsol": 12.54, "RPBE": 13.59}, "the_methods'_spread": "1.05 eV, which is 4% of the impact's energy"}, "starting_structure": {"about": "36 atoms at and beneath the first contact, relaxed in r²SCAN. All places are in Cartesian Å, with x and y from the aim, and z from the host's top. The line of flight crosses x = y = 0 at z = 2.67.", "cell": [[-10.136, 10.854, 0.0], [-11.321, -10.854, 0.0], [0.0, 0.0, 22.8]], "r²SCAN_gap_on_these_k-points_eV": 4.48, "atoms": ["H 1.49 -0.95 0.65", "F 1.66 3.99 0.63", "N 1.28 -0.20 0.00", "F 1.65 -3.77 -0.33", "F -3.66 -1.54 -0.37", "H -2.06 2.84 -0.58", "N 3.06 2.09 -0.68", "H -1.74 0.68 -0.75", "Si 2.14 3.57 -0.82", "N -1.41 -0.26 -0.98", "H -1.80 -3.53 -0.99", "Si 2.36 0.56 -1.05", "N -2.57 2.37 -1.32", "Si 0.22 -0.36 -1.37", "Si -2.55 -1.38 -1.52", "N -1.79 -2.87 -1.76", "N 0.68 3.47 -1.82", "Si 4.31 1.95 -1.86", "N 3.39 -0.63 -1.93", "N 1.11 0.87 -2.20", "N 0.69 -1.73 -2.31", "N 0.16 -4.61 -2.41", "Si -0.39 -2.98 -2.75", "N 2.69 -3.32 -2.77", "Si -2.07 2.64 -2.95", "Si 2.30 -1.60 -2.96", "N -3.25 -0.99 -3.03", "Si 0.71 2.27 -3.12", "N 3.44 1.85 -3.31", "N -0.81 1.72 -3.71", "N -3.40 2.07 -3.86", "Si -3.72 0.37 -4.04", "N -0.60 -2.65 -4.40", "N 2.69 -0.82 -4.55", "Si -1.13 1.01 -5.31", "N -0.08 -0.10 -6.10"]}, "run_times": ["r²SCAN relaxation in VASP, 2 runs (190 atoms): 3,212 to 3,741 s each on 32 vCPUs (AMD EPYC, Intel Xeon).", "single points of a free atom or molecule in VASP, in several spin states (r²SCAN) (1 atoms): 35 s on 16 vCPUs (AMD EPYC).", "a leg of a r²SCAN trajectory in VASP, 3 runs (191 atoms): 1,033 to 7,368 s each on 32 vCPUs (AMD EPYC).", "single points in VASP (r²SCAN, r²SCAN+rVV10, PBEsol, RPBE), 2 runs (190 to 191 atoms): 456 to 592 s each on 32 vCPUs (Intel Xeon).", "single points of a free atom or molecule in VASP, in several spin states (r²SCAN, r²SCAN+rVV10, PBEsol, RPBE) (1 atoms): 72 s on 16 vCPUs (AMD EPYC).", "r²SCAN single point in VASP, with Bader's charges by critic2 (190 atoms): 361 s on 32 vCPUs (AMD EPYC)."]}